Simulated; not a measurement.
{"formula": "LaRhIr2B2", "space_group": "Cmmm", "property": "plasma frequency and Fermi velocity", "method": {"name": "r²SCAN", "program": "The DFT code and BoltzTraP2 26.3.1", "known_error": "In our tests on 28 metals, its plasma frequencies missed the measured ones by 13% in the median and were mostly too high, most of all in the magnets Fe and FeSn, at 1.7 and 2.6 times the measured."}, "notes": ["BoltzTraP2 interpolated the bands from 413 irreducible k-points. The sums over the Fermi surface are at 300 K, without spin–orbit coupling. The plasma frequency is Drude's, unscreened. All electrons are taken to have one mean free path λ, which isn't calculated. Correlations that make electrons heavier are left out."], "structure": {"cell": {"a": 5.535, "b": 9.61, "c": 3.114}, "sites": [["La", "2a", 0, 0, 0], ["Rh", "2c", 0.5, 0, 0.5], ["Ir", "4f", 0.25, 0.25, 0.5], ["B", "4i", 0, 0.333, 0]], "relaxed_in": "r²SCAN", "starting_structure": "a guess, made by putting other elements into another crystal's structure, and relaxing or resizing it with learned potentials"}, "values": {"plasma_frequency_eV": 4.35, "rms_fermi_velocity_1e5_m_per_s": 5.3, "resistivity_times_mean_free_path_1e-16_ohm_m2": 14.4, "lowest_plasma_frequency_eV": 3.3, "highest_plasma_frequency_eV": 5.91, "resistivity_times_mean_free_path_along_best_axis_1e-16_ohm_m2": 7.87, "resistivity_times_mean_free_path_along_worst_axis_1e-16_ohm_m2": 25.5}, "ground_state": {"method": "r²SCAN", "program": "dft", "energy_above_hull_meV_per_atom": 44, "magnetic_order": "none"}, "notes_on_the_results": {"notes": ["The plasma frequency is 5.91 eV along c, 3.30 along a and 3.30 along b, with a root mean square of 4.35. On their own k-mesh, these sums have 0.36 states per eV and atom at the Fermi level.", "The resistivity times λ is 7.87 × 10⁻¹⁶ Ω m² along c, 23.6 along a and 25.5 along b, with a harmonic mean of 14.4."]}, "run_times": {"this_property": ["r²SCAN single point with band energies, 2 runs (6 atoms, 540 k-points): 13 s (bands at 165 k-points) and 21 s (bands at 320 k-points) on 4 vCPUs (AMD EPYC).", "r²SCAN single point with band energies (6 atoms, 540 k-points, bands at 413 k-points): 7 s on 16 vCPUs (AMD EPYC).", "BoltzTraP2, band interpolation and Boltzmann transport, 2 runs (6 atoms, 5 bands): 7 s (165 irreducible k-points) and 8 s (413 irreducible k-points) on 4 vCPUs (AMD EPYC).", "Together these used 5.1 vCPU-minutes."]}}